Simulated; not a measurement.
{"series": "Selective deposition: Hf(NMe₂)₄ [tetrakis(dimethylamido)hafnium] on a layer of hexyne [3-hexyne] on each surface", "what_changes": "the surface", "about": "These values are gathered from the members' own records, and the series may have further members that aren't given here. A pair of members is compared in the methods that have both. The methods disagree on it if two put it in opposite orders, each by more than any stated margin, and it's otherwise too close to tell if one is within that margin. Signs are counted likewise. A percentage is null where the mean size is within the margin. Agreement between methods doesn't show that they're right.", "quantities": [{"quantity": "the whole precursor's adsorption energy on the full layer, in eV", "methods_and_checks": ["Plane-wave PAW DFT on slabs in the DFT code. Learned potentials proposed the structures, r²SCAN+rVV10 converged them, and any other method is a single point on those. Energies have no zero-point terms. Each member has the fastest of its searched reactions, by transition-state theory at 250 °C and 10 Pa, so the sort can change along the series. A product can fall back until its by-product leaves, or until a further step uses it up, which is assumed to take a second. An H atom that splits off an arriving molecule on a metal is assumed not to return. The layer is one packing in a small periodic cell, on an ideal slab, and a missing molecule repeats in every cell. A real layer has a range of gaps, and boundaries and dirt, and can spread aside to make room. A co-reactant can also change it, as by hydrolysing a silane's remaining ligands. So these numbers don't say whether a real film grows. No barrier in a layer has been checked against a measurement. Forty cases on layers were searched again, from another seed and with twice the effort. In r²SCAN+rVV10, 76 bound states moved by 0.06 eV on average (5% of the binding), and three were lower by 0.2 to 0.9 eV. 126 reactions' tops moved by 0.15 eV (13% of their mean distance from the gas's level): 12 were lower by 0.2 to 1.3 eV, and 14 higher by 0.2 to 1.0. So the fastest rate at 250 °C moved over a hundredfold on 17 of 75 faces. Both searches share their potentials and their rules for sites, and can miss the same path. These are calculated steps on ideal slabs, and no forecast of whether or where a film grows, even where the methods agree. A rule that we built on such steps called 22 of 50 published cases of selective deposition rightly (44%), where always saying “no selectivity” gets 25."], "members": [{"member": "Cu₂O(100) with 5.6 bridging OH per nm² (a model of copper's native oxide)", "r²SCAN+rVV10": -0.59, "rev-vdW-DF2": -0.49, "optB88-vdW": -0.78, "HSE06-D3(BJ)": -0.6}, {"member": "a disordered RuO₂ layer on Ru(0001), with 3.8 OH per nm² (a model of ruthenium's native oxide)", "r²SCAN+rVV10": -3.25, "rev-vdW-DF2": -2.6, "optB88-vdW": -3.02}, {"member": "amorphous MoO₃ with 4.1 OH per nm² (a model of molybdenum's native oxide)", "r²SCAN+rVV10": -0.66, "rev-vdW-DF2": -0.54, "optB88-vdW": -0.89, "HSE06-D3(BJ)": -0.68}, {"member": "amorphous Ta₂O₅ with 4.7 OH per nm²", "rev-vdW-DF2": -0.66, "optB88-vdW": -1.03, "HSE06-D3(BJ)": -0.74}, {"member": "amorphous TiO₂ with 4.1 OH per nm²", "r²SCAN+rVV10": -0.68, "rev-vdW-DF2": -0.53, "optB88-vdW": -0.94, "HSE06-D3(BJ)": -0.68}, {"member": "bare Co(0001)", "r²SCAN+rVV10": -0.76, "rev-vdW-DF2": -0.65, "optB88-vdW": -0.96}, {"member": "bare Cu(111)", "r²SCAN+rVV10": -0.69, "rev-vdW-DF2": -0.56, "optB88-vdW": -0.84}, {"member": "bare Mo(110)", "r²SCAN+rVV10": -0.76, "rev-vdW-DF2": -0.62, "optB88-vdW": -0.91}, {"member": "bare Pt(111)", "r²SCAN+rVV10": -0.78, "rev-vdW-DF2": -0.66, "optB88-vdW": -0.96}, {"member": "bare Ru(0001)", "r²SCAN+rVV10": -0.88, "rev-vdW-DF2": -0.74, "optB88-vdW": -1.07}, {"member": "bare TiN(100)", "r²SCAN+rVV10": -0.73, "rev-vdW-DF2": -0.6, "optB88-vdW": -0.92}, {"member": "bare W(110)", "r²SCAN+rVV10": -0.74, "rev-vdW-DF2": -0.62, "optB88-vdW": -0.92}, {"member": "bare cubic TaN(100), distorted", "note": "Our TaN(100) has only three planes, which may be too few. ", "r²SCAN+rVV10": -0.81, "rev-vdW-DF2": -0.69, "optB88-vdW": -1.01}, {"member": "wurtzite CoO(0001) with 5.7 bridging OH per nm² (a model of cobalt's native oxide)", "note": "On the cobalt oxide, rev-vdW-DF2 and optB88-vdW nearly close the slab's gap (to 0.1 and 0.2 eV, against 0.9 in r²SCAN+rVV10 and 2.6 in HSE06-D3(BJ)), so their values there deserve less trust. For two layers' loss by heat they put the products 0.4 to 1.1 eV (18 to 36%) below r²SCAN+rVV10's, where HSE06-D3(BJ) put them 0.3 eV above.", "r²SCAN+rVV10": -0.61, "rev-vdW-DF2": -0.49, "optB88-vdW": -0.8, "HSE06-D3(BJ)": -0.6}]}, {"quantity": "the energy of the fastest reaction's top on the full layer, from the reactants, in eV", "methods_and_checks": ["Plane-wave PAW DFT on slabs in the DFT code. Learned potentials proposed the structures, r²SCAN+rVV10 converged them, and any other method is a single point on those. Energies have no zero-point terms. Each member has the fastest of its searched reactions, by transition-state theory at 250 °C and 10 Pa, so the sort can change along the series. A product can fall back until its by-product leaves, or until a further step uses it up, which is assumed to take a second. An H atom that splits off an arriving molecule on a metal is assumed not to return. The layer is one packing in a small periodic cell, on an ideal slab, and a missing molecule repeats in every cell. A real layer has a range of gaps, and boundaries and dirt, and can spread aside to make room. A co-reactant can also change it, as by hydrolysing a silane's remaining ligands. So these numbers don't say whether a real film grows. No barrier in a layer has been checked against a measurement. Forty cases on layers were searched again, from another seed and with twice the effort. In r²SCAN+rVV10, 76 bound states moved by 0.06 eV on average (5% of the binding), and three were lower by 0.2 to 0.9 eV. 126 reactions' tops moved by 0.15 eV (13% of their mean distance from the gas's level): 12 were lower by 0.2 to 1.3 eV, and 14 higher by 0.2 to 1.0. So the fastest rate at 250 °C moved over a hundredfold on 17 of 75 faces. Both searches share their potentials and their rules for sites, and can miss the same path. These are calculated steps on ideal slabs, and no forecast of whether or where a film grows, even where the methods agree. A rule that we built on such steps called 22 of 50 published cases of selective deposition rightly (44%), where always saying “no selectivity” gets 25."], "members": [{"member": "Cu₂O(100) with 5.6 bridging OH per nm² (a model of copper's native oxide)", "note": "O–H* + Hf(NMe₂)₄ → O–Hf(NMe₂)₃* + HNMe₂.", "r²SCAN+rVV10": 1.08, "rev-vdW-DF2": 1.6, "optB88-vdW": 1.18, "HSE06-D3(BJ)": 1.52}, {"member": "a disordered RuO₂ layer on Ru(0001), with 3.8 OH per nm² (a model of ruthenium's native oxide)", "note": "O–H* + Hf(NMe₂)₄ → O–Hf(NMe₂)₃* + HNMe₂.", "r²SCAN+rVV10": -2.67, "rev-vdW-DF2": -1.99, "optB88-vdW": -2.43}, {"member": "amorphous Ta₂O₅ with 4.7 OH per nm²", "note": "O–H* + Hf(NMe₂)₄ → O–Hf(NMe₂)₃* + HNMe₂. Somewhere on its path other bonds changed too, or an inhibitor was pushed up.", "r²SCAN+rVV10": 0.29, "rev-vdW-DF2": 0.43, "optB88-vdW": -0.03, "HSE06-D3(BJ)": 0.52}, {"member": "amorphous TiO₂ with 4.1 OH per nm²", "note": "O–H* + Hf(NMe₂)₄ → O–Hf(NMe₂)₃* + HNMe₂. Somewhere on its path other bonds changed too, or an inhibitor was pushed up.", "r²SCAN+rVV10": 0.13, "rev-vdW-DF2": 0.56, "optB88-vdW": 0.04, "HSE06-D3(BJ)": 0.37}, {"member": "bare Co(0001)", "note": "Hf(NMe₂)₄ → C₈H₂₃HfN₄* + H*, by C–H scission. Its product has a HfC₈H₂₃N₄ with no bond to the face or the layer. Whether that would stay wasn't calculated.", "r²SCAN+rVV10": 1.47, "rev-vdW-DF2": 1.59, "optB88-vdW": 1.33}, {"member": "bare Cu(111)", "note": "Hf(NMe₂)₄ → C₈H₂₃HfN₄* + H*, by C–H scission. Its product has a HfC₈H₂₃N₄ with no bond to the face or the layer. Whether that would stay wasn't calculated. Somewhere on its path inhibitors have moved across the face, with no barrier calculated for that.", "rev-vdW-DF2": 0.96, "optB88-vdW": 0.67}, {"member": "bare Mo(110)", "note": "Hf(NMe₂)₄ → C₈H₂₃HfN₄* + H*, by C–H scission. Its product has a HfC₈H₂₃N₄ with no bond to the face or the layer. Whether that would stay wasn't calculated.", "r²SCAN+rVV10": 1.51, "rev-vdW-DF2": 1.8, "optB88-vdW": 1.61}, {"member": "bare Pt(111)", "note": "Hf(NMe₂)₄ → C₈H₂₃HfN₄* + H*, by C–H scission. Its product has a HfC₈H₂₃N₄ with no bond to the face or the layer. Whether that would stay wasn't calculated.", "r²SCAN+rVV10": 0.62, "rev-vdW-DF2": 0.83, "optB88-vdW": 0.53}, {"member": "bare Ru(0001)", "note": "Hf(NMe₂)₄ → C₈H₂₃HfN₄* + H*, by C–H scission. Its product has a HfC₈H₂₃N₄ with no bond to the face or the layer. Whether that would stay wasn't calculated.", "r²SCAN+rVV10": 1.03, "rev-vdW-DF2": 1.26, "optB88-vdW": 0.97}, {"member": "bare TiN(100)", "note": "Hf(NMe₂)₄ → C₈H₂₃HfN₄* + H*, by C–H scission, on the face's metal atoms. Its top is a constrained structure, and no saddle. Its product has a HfC₈H₂₃N₄ with no bond to the face or the layer. Whether that would stay wasn't calculated.", "r²SCAN+rVV10": 0.97, "rev-vdW-DF2": 1.03, "optB88-vdW": 0.67}, {"member": "bare W(110)", "note": "Hf(NMe₂)₄ → C₈H₂₃HfN₄* + H*, by C–H scission. Its product has a HfC₈H₂₃N₄ with no bond to the face or the layer. Whether that would stay wasn't calculated.", "r²SCAN+rVV10": 1.05, "rev-vdW-DF2": 1.19, "optB88-vdW": 0.89}, {"member": "bare cubic TaN(100), distorted", "note": "Hf(NMe₂)₄ → C₈H₂₃HfN₄* + H*, by C–H scission, on the face's metal atoms. Its product has a HfC₈H₂₃N₄ with no bond to the face or the layer. Whether that would stay wasn't calculated. Our TaN(100) has only three planes, which may be too few. ", "r²SCAN+rVV10": 0.89, "rev-vdW-DF2": 1.11, "optB88-vdW": 0.8}, {"member": "wurtzite CoO(0001) with 5.7 bridging OH per nm² (a model of cobalt's native oxide)", "note": "O–[C₆H₁₁]* + Hf(NMe₂)₄ → O–Hf(NMe₂)₃* + [C₆H₁₁]NMe₂*, where the inhibitor's group is in square brackets. Its top is a constrained structure, and no saddle. Somewhere on its path other bonds changed too, or an inhibitor was pushed up. On the cobalt oxide, rev-vdW-DF2 and optB88-vdW nearly close the slab's gap (to 0.1 and 0.2 eV, against 0.9 in r²SCAN+rVV10 and 2.6 in HSE06-D3(BJ)), so their values there deserve less trust. For two layers' loss by heat they put the products 0.4 to 1.1 eV (18 to 36%) below r²SCAN+rVV10's, where HSE06-D3(BJ) put them 0.3 eV above.", "rev-vdW-DF2": 3.36, "optB88-vdW": 3.02, "HSE06-D3(BJ)": 3.52}]}, {"quantity": "the whole precursor's adsorption energy on the layer with one molecule missing, in eV", "methods_and_checks": ["Plane-wave PAW DFT on slabs in the DFT code. Learned potentials proposed the structures, r²SCAN+rVV10 converged them, and any other method is a single point on those. Energies have no zero-point terms. Each member has the fastest of its searched reactions, by transition-state theory at 250 °C and 10 Pa, so the sort can change along the series. A product can fall back until its by-product leaves, or until a further step uses it up, which is assumed to take a second. An H atom that splits off an arriving molecule on a metal is assumed not to return. The layer is one packing in a small periodic cell, on an ideal slab, and a missing molecule repeats in every cell. A real layer has a range of gaps, and boundaries and dirt, and can spread aside to make room. A co-reactant can also change it, as by hydrolysing a silane's remaining ligands. So these numbers don't say whether a real film grows. No barrier in a layer has been checked against a measurement. Forty cases on layers were searched again, from another seed and with twice the effort. In r²SCAN+rVV10, 76 bound states moved by 0.06 eV on average (5% of the binding), and three were lower by 0.2 to 0.9 eV. 126 reactions' tops moved by 0.15 eV (13% of their mean distance from the gas's level): 12 were lower by 0.2 to 1.3 eV, and 14 higher by 0.2 to 1.0. So the fastest rate at 250 °C moved over a hundredfold on 17 of 75 faces. Both searches share their potentials and their rules for sites, and can miss the same path. These are calculated steps on ideal slabs, and no forecast of whether or where a film grows, even where the methods agree. A rule that we built on such steps called 22 of 50 published cases of selective deposition rightly (44%), where always saying “no selectivity” gets 25."], "members": [{"member": "Cu₂O(100) with 5.6 bridging OH per nm² (a model of copper's native oxide)", "r²SCAN+rVV10": -0.85, "rev-vdW-DF2": -0.71, "optB88-vdW": -1.07, "HSE06-D3(BJ)": -0.89}, {"member": "amorphous MoO₃ with 4.1 OH per nm² (a model of molybdenum's native oxide)", "r²SCAN+rVV10": -1.08, "rev-vdW-DF2": -0.94, "optB88-vdW": -1.41, "HSE06-D3(BJ)": -0.91}, {"member": "amorphous Ta₂O₅ with 4.7 OH per nm²", "r²SCAN+rVV10": -0.89, "rev-vdW-DF2": -0.77, "optB88-vdW": -1.15, "HSE06-D3(BJ)": -0.94, "ωB97M-V": -0.98}, {"member": "amorphous TiO₂ with 4.1 OH per nm²", "note": "It binds more strongly beyond a barrier to its entry.", "r²SCAN+rVV10": -0.89, "rev-vdW-DF2": -0.7, "optB88-vdW": -1.13, "HSE06-D3(BJ)": -0.93}, {"member": "bare Co(0001)", "r²SCAN+rVV10": -0.89, "rev-vdW-DF2": -0.71, "optB88-vdW": -1.04}, {"member": "bare Cu(111)", "r²SCAN+rVV10": -1.07, "rev-vdW-DF2": -0.88, "optB88-vdW": -1.22}, {"member": "bare Mo(110)", "r²SCAN+rVV10": -0.88, "rev-vdW-DF2": -0.72, "optB88-vdW": -1.04}, {"member": "bare Pt(111)", "r²SCAN+rVV10": -1.14, "rev-vdW-DF2": -0.9, "optB88-vdW": -1.24}, {"member": "bare Ru(0001)", "note": "The full layer's own pose binds less well without the missing molecule.", "r²SCAN+rVV10": -0.7, "rev-vdW-DF2": -0.58, "optB88-vdW": -0.84}, {"member": "bare TiN(100)", "r²SCAN+rVV10": -1.05, "rev-vdW-DF2": -0.87, "optB88-vdW": -1.24}, {"member": "bare W(110)", "r²SCAN+rVV10": -0.89, "rev-vdW-DF2": -0.73, "optB88-vdW": -1.06}, {"member": "bare cubic TaN(100), distorted", "note": "Our TaN(100) has only three planes, which may be too few. ", "r²SCAN+rVV10": -1.11, "rev-vdW-DF2": -0.87, "optB88-vdW": -1.24}, {"member": "wurtzite CoO(0001) with 5.7 bridging OH per nm² (a model of cobalt's native oxide)", "note": "It binds more strongly beyond a barrier to its entry. On the cobalt oxide, rev-vdW-DF2 and optB88-vdW nearly close the slab's gap (to 0.1 and 0.2 eV, against 0.9 in r²SCAN+rVV10 and 2.6 in HSE06-D3(BJ)), so their values there deserve less trust. For two layers' loss by heat they put the products 0.4 to 1.1 eV (18 to 36%) below r²SCAN+rVV10's, where HSE06-D3(BJ) put them 0.3 eV above.", "r²SCAN+rVV10": -0.95, "optB88-vdW": -1.19, "HSE06-D3(BJ)": -0.95}]}, {"quantity": "the energy of the fastest reaction's top on the layer with one molecule missing, from the reactants, in eV", "methods_and_checks": ["Plane-wave PAW DFT on slabs in the DFT code. Learned potentials proposed the structures, r²SCAN+rVV10 converged them, and any other method is a single point on those. Energies have no zero-point terms. Each member has the fastest of its searched reactions, by transition-state theory at 250 °C and 10 Pa, so the sort can change along the series. A product can fall back until its by-product leaves, or until a further step uses it up, which is assumed to take a second. An H atom that splits off an arriving molecule on a metal is assumed not to return. The layer is one packing in a small periodic cell, on an ideal slab, and a missing molecule repeats in every cell. A real layer has a range of gaps, and boundaries and dirt, and can spread aside to make room. A co-reactant can also change it, as by hydrolysing a silane's remaining ligands. So these numbers don't say whether a real film grows. No barrier in a layer has been checked against a measurement. Forty cases on layers were searched again, from another seed and with twice the effort. In r²SCAN+rVV10, 76 bound states moved by 0.06 eV on average (5% of the binding), and three were lower by 0.2 to 0.9 eV. 126 reactions' tops moved by 0.15 eV (13% of their mean distance from the gas's level): 12 were lower by 0.2 to 1.3 eV, and 14 higher by 0.2 to 1.0. So the fastest rate at 250 °C moved over a hundredfold on 17 of 75 faces. Both searches share their potentials and their rules for sites, and can miss the same path. These are calculated steps on ideal slabs, and no forecast of whether or where a film grows, even where the methods agree. A rule that we built on such steps called 22 of 50 published cases of selective deposition rightly (44%), where always saying “no selectivity” gets 25."], "members": [{"member": "Cu₂O(100) with 5.6 bridging OH per nm² (a model of copper's native oxide)", "note": "O–H* + Hf(NMe₂)₄ → O–Hf(NMe₂)₃* + HNMe₂.", "r²SCAN+rVV10": -0.32, "rev-vdW-DF2": -0.02, "optB88-vdW": -0.46, "HSE06-D3(BJ)": -0.24}, {"member": "amorphous MoO₃ with 4.1 OH per nm² (a model of molybdenum's native oxide)", "note": "O–H* + Hf(NMe₂)₄ → O–Hf(NMe₂)₃* + HNMe₂. Its top is a constrained structure, and no saddle.", "r²SCAN+rVV10": -1.28, "rev-vdW-DF2": -1.09, "optB88-vdW": -1.51, "HSE06-D3(BJ)": -1.02}, {"member": "amorphous Ta₂O₅ with 4.7 OH per nm²", "note": "O–H* + Hf(NMe₂)₄ → O–Hf(NMe₂)₃* + HNMe₂.", "r²SCAN+rVV10": -1.04, "rev-vdW-DF2": -0.92, "optB88-vdW": -1.35, "HSE06-D3(BJ)": -1.12, "ωB97M-V": -1.18}, {"member": "amorphous TiO₂ with 4.1 OH per nm²", "note": "O–H* + Hf(NMe₂)₄ → O–Hf(NMe₂)₃* + HNMe₂. Its top is a constrained structure, and no saddle. Somewhere on its path other bonds changed too, or an inhibitor was pushed up.", "r²SCAN+rVV10": -0.57, "rev-vdW-DF2": -0.25, "optB88-vdW": -0.68, "HSE06-D3(BJ)": -0.57}, {"member": "bare Co(0001)", "note": "Hf(NMe₂)₄ → C₈H₂₃HfN₄* + H*, by C–H scission.", "r²SCAN+rVV10": 0.16, "rev-vdW-DF2": 0.21, "optB88-vdW": -0.07}, {"member": "bare Cu(111)", "note": "Hf(NMe₂)₄ → C₈H₂₃HfN₄* + H*, by C–H scission. Somewhere on its path inhibitors have moved across the face, with no barrier calculated for that.", "r²SCAN+rVV10": 0.11, "rev-vdW-DF2": 0.31, "optB88-vdW": 0.01}, {"member": "bare Mo(110)", "note": "Hf(NMe₂)₄ → C₈H₂₃HfN₄* + H*, by C–H scission.", "r²SCAN+rVV10": -0.23, "rev-vdW-DF2": 0.0, "optB88-vdW": -0.2}, {"member": "bare Pt(111)", "note": "Hf(NMe₂)₄ → C₈H₂₃HfN₄* + H*, by C–H scission.", "r²SCAN+rVV10": -0.63, "rev-vdW-DF2": -0.36, "optB88-vdW": -0.64}, {"member": "bare Ru(0001)", "note": "Hf(NMe₂)₄ → C₈H₂₃HfN₄* + H*, by C–H scission.", "r²SCAN+rVV10": 0.23, "rev-vdW-DF2": 0.47, "optB88-vdW": 0.26}, {"member": "bare TiN(100)", "note": "No attack on the inhibitor was searched, since none of the usual sorts suits it and this precursor. The clean face's reaction Hf(NMe₂)₄ → C₈H₂₃HfN₄* + H*, by C–H scission, with the H going to the face's N wasn't searched here. The clean face's reaction Hf(NMe₂)₄ → Hf(NMe₂)₃* + NMe₂* wasn't searched here. The products of scission of one of its C–H bonds on the face's metal atoms didn't keep their bonds as DFT relaxed them."}, {"member": "bare W(110)", "note": "Hf(NMe₂)₄ → C₈H₂₃HfN₄* + H*, by C–H scission.", "r²SCAN+rVV10": -0.18, "rev-vdW-DF2": 0.07, "optB88-vdW": -0.14}, {"member": "bare cubic TaN(100), distorted", "note": "Hf(NMe₂)₄ → C₈H₂₃HfN₄* + H*, by C–H scission, on the face's metal atoms. The single point of the reaction's top lies 0.06 eV below the run that made its structure, so the two are probably in different electronic states. Our TaN(100) has only three planes, which may be too few. ", "r²SCAN+rVV10": 0.13, "rev-vdW-DF2": 0.2, "optB88-vdW": -0.17}, {"member": "wurtzite CoO(0001) with 5.7 bridging OH per nm² (a model of cobalt's native oxide)", "note": "O–H* + Hf(NMe₂)₄ → O–Hf(NMe₂)₃* + HNMe₂. Its top is a constrained structure, and no saddle. Somewhere on its path other bonds changed too, or an inhibitor was pushed up. On the cobalt oxide, rev-vdW-DF2 and optB88-vdW nearly close the slab's gap (to 0.1 and 0.2 eV, against 0.9 in r²SCAN+rVV10 and 2.6 in HSE06-D3(BJ)), so their values there deserve less trust. For two layers' loss by heat they put the products 0.4 to 1.1 eV (18 to 36%) below r²SCAN+rVV10's, where HSE06-D3(BJ) put them 0.3 eV above.", "r²SCAN+rVV10": -0.44, "rev-vdW-DF2": -0.04, "optB88-vdW": -0.45, "HSE06-D3(BJ)": -0.25}]}]}